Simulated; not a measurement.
{"series": "Selective deposition: Mo(MeCp)(CO)₂(NO) [dicarbonyl(methylcyclopentadienyl)(nitrosyl)molybdenum] on a layer of SiMe₂(NMe₂)₂ [bis(dimethylamino)dimethylsilane] on each surface", "what_changes": "the surface", "about": "These values are gathered from the members' own records, and the series may have further members that aren't given here. A pair of members is compared in the methods that have both. The methods disagree on it if two put it in opposite orders, each by more than any stated margin, and it's otherwise too close to tell if one is within that margin. Signs are counted likewise. A percentage is null where the mean size is within the margin. Agreement between methods doesn't show that they're right.", "quantities": [{"quantity": "the whole precursor's adsorption energy on the full layer, in eV", "methods_and_checks": ["Plane-wave PAW DFT on slabs in the DFT code. Learned potentials proposed the structures, r²SCAN+rVV10 converged them, and any other method is a single point on those. Energies have no zero-point terms. Each member has the fastest of its searched reactions, by transition-state theory at 250 °C and 10 Pa, so the sort can change along the series. A product can fall back until its by-product leaves, or until a further step uses it up, which is assumed to take a second. An H atom that splits off an arriving molecule on a metal is assumed not to return. The layer is one packing in a small periodic cell, on an ideal slab, and a missing molecule repeats in every cell. A real layer has a range of gaps, and boundaries and dirt, and can spread aside to make room. A co-reactant can also change it, as by hydrolysing a silane's remaining ligands. So these numbers don't say whether a real film grows. No barrier in a layer has been checked against a measurement. Forty cases on layers were searched again, from another seed and with twice the effort. In r²SCAN+rVV10, 76 bound states moved by 0.06 eV on average (5% of the binding), and three were lower by 0.2 to 0.9 eV. 126 reactions' tops moved by 0.15 eV (13% of their mean distance from the gas's level): 12 were lower by 0.2 to 1.3 eV, and 14 higher by 0.2 to 1.0. So the fastest rate at 250 °C moved over a hundredfold on 17 of 75 faces. Both searches share their potentials and their rules for sites, and can miss the same path. These are calculated steps on ideal slabs, and no forecast of whether or where a film grows, even where the methods agree. A rule that we built on such steps called 22 of 50 published cases of selective deposition rightly (44%), where always saying “no selectivity” gets 25."], "members": [{"member": "amorphous Al₂O₃ with 7.2 OH per nm²", "r²SCAN+rVV10": -0.64, "rev-vdW-DF2": -0.54, "optB88-vdW": -0.84, "HSE06-D3(BJ)": -0.67, "ωB97M-V": -0.71}, {"member": "amorphous SiO₂ with 4.1 OH per nm²", "r²SCAN+rVV10": -0.77, "rev-vdW-DF2": -0.72, "optB88-vdW": -1.01, "HSE06-D3(BJ)": -0.82, "ωB97M-V": -0.85}, {"member": "bare W(110)", "r²SCAN+rVV10": -0.67, "rev-vdW-DF2": -0.22, "optB88-vdW": -0.51}]}, {"quantity": "the energy of the fastest reaction's top on the full layer, from the reactants, in eV", "methods_and_checks": ["Plane-wave PAW DFT on slabs in the DFT code. Learned potentials proposed the structures, r²SCAN+rVV10 converged them, and any other method is a single point on those. Energies have no zero-point terms. Each member has the fastest of its searched reactions, by transition-state theory at 250 °C and 10 Pa, so the sort can change along the series. A product can fall back until its by-product leaves, or until a further step uses it up, which is assumed to take a second. An H atom that splits off an arriving molecule on a metal is assumed not to return. The layer is one packing in a small periodic cell, on an ideal slab, and a missing molecule repeats in every cell. A real layer has a range of gaps, and boundaries and dirt, and can spread aside to make room. A co-reactant can also change it, as by hydrolysing a silane's remaining ligands. So these numbers don't say whether a real film grows. No barrier in a layer has been checked against a measurement. Forty cases on layers were searched again, from another seed and with twice the effort. In r²SCAN+rVV10, 76 bound states moved by 0.06 eV on average (5% of the binding), and three were lower by 0.2 to 0.9 eV. 126 reactions' tops moved by 0.15 eV (13% of their mean distance from the gas's level): 12 were lower by 0.2 to 1.3 eV, and 14 higher by 0.2 to 1.0. So the fastest rate at 250 °C moved over a hundredfold on 17 of 75 faces. Both searches share their potentials and their rules for sites, and can miss the same path. These are calculated steps on ideal slabs, and no forecast of whether or where a film grows, even where the methods agree. A rule that we built on such steps called 22 of 50 published cases of selective deposition rightly (44%), where always saying “no selectivity” gets 25."], "members": [{"member": "amorphous Al₂O₃ with 7.2 OH per nm²", "note": "[C₄H₁₂NSi]* + Mo(MeCp)(CO)₂(NO) → [C₄H₁₂NSi]Mo(MeCp)(CO)(NO)* + CO, where the inhibitor's group is in square brackets.", "r²SCAN+rVV10": 1.34, "rev-vdW-DF2": 1.43, "optB88-vdW": 1.14, "HSE06-D3(BJ)": 1.42, "ωB97M-V": 1.18}, {"member": "amorphous SiO₂ with 4.1 OH per nm²", "note": "[C₄H₁₂NSi]* + Mo(MeCp)(CO)₂(NO) → [C₄H₁₂NSi]Mo(MeCp)(CO)(NO)* + CO, where the inhibitor's group is in square brackets.", "r²SCAN+rVV10": 1.11, "rev-vdW-DF2": 1.14, "optB88-vdW": 0.95, "HSE06-D3(BJ)": 1.21, "ωB97M-V": 0.98}, {"member": "bare W(110)", "note": "Mo(MeCp)(CO)₂(NO) → O* + C₈H₇MoNO₂*. Somewhere on its path inhibitors have moved across the face, with no barrier calculated for that.", "r²SCAN+rVV10": -0.74, "rev-vdW-DF2": -0.32, "optB88-vdW": -0.63}]}, {"quantity": "the whole precursor's adsorption energy on the layer with one molecule missing, in eV", "methods_and_checks": ["Plane-wave PAW DFT on slabs in the DFT code. Learned potentials proposed the structures, r²SCAN+rVV10 converged them, and any other method is a single point on those. Energies have no zero-point terms. Each member has the fastest of its searched reactions, by transition-state theory at 250 °C and 10 Pa, so the sort can change along the series. A product can fall back until its by-product leaves, or until a further step uses it up, which is assumed to take a second. An H atom that splits off an arriving molecule on a metal is assumed not to return. The layer is one packing in a small periodic cell, on an ideal slab, and a missing molecule repeats in every cell. A real layer has a range of gaps, and boundaries and dirt, and can spread aside to make room. A co-reactant can also change it, as by hydrolysing a silane's remaining ligands. So these numbers don't say whether a real film grows. No barrier in a layer has been checked against a measurement. Forty cases on layers were searched again, from another seed and with twice the effort. In r²SCAN+rVV10, 76 bound states moved by 0.06 eV on average (5% of the binding), and three were lower by 0.2 to 0.9 eV. 126 reactions' tops moved by 0.15 eV (13% of their mean distance from the gas's level): 12 were lower by 0.2 to 1.3 eV, and 14 higher by 0.2 to 1.0. So the fastest rate at 250 °C moved over a hundredfold on 17 of 75 faces. Both searches share their potentials and their rules for sites, and can miss the same path. These are calculated steps on ideal slabs, and no forecast of whether or where a film grows, even where the methods agree. A rule that we built on such steps called 22 of 50 published cases of selective deposition rightly (44%), where always saying “no selectivity” gets 25."], "members": [{"member": "amorphous Al₂O₃ with 7.2 OH per nm²", "r²SCAN+rVV10": -1.07, "rev-vdW-DF2": -0.88, "optB88-vdW": -1.21, "HSE06-D3(BJ)": -1.09, "ωB97M-V": -1.25}, {"member": "amorphous SiO₂ with 4.1 OH per nm²", "r²SCAN+rVV10": -0.77, "rev-vdW-DF2": -0.66, "optB88-vdW": -1.01, "HSE06-D3(BJ)": -0.85, "ωB97M-V": -0.88}, {"member": "bare W(110)", "r²SCAN+rVV10": -4.86, "rev-vdW-DF2": -4.19, "optB88-vdW": -4.15}]}, {"quantity": "the energy of the fastest reaction's top on the layer with one molecule missing, from the reactants, in eV", "methods_and_checks": ["Plane-wave PAW DFT on slabs in the DFT code. Learned potentials proposed the structures, r²SCAN+rVV10 converged them, and any other method is a single point on those. Energies have no zero-point terms. Each member has the fastest of its searched reactions, by transition-state theory at 250 °C and 10 Pa, so the sort can change along the series. A product can fall back until its by-product leaves, or until a further step uses it up, which is assumed to take a second. An H atom that splits off an arriving molecule on a metal is assumed not to return. The layer is one packing in a small periodic cell, on an ideal slab, and a missing molecule repeats in every cell. A real layer has a range of gaps, and boundaries and dirt, and can spread aside to make room. A co-reactant can also change it, as by hydrolysing a silane's remaining ligands. So these numbers don't say whether a real film grows. No barrier in a layer has been checked against a measurement. Forty cases on layers were searched again, from another seed and with twice the effort. In r²SCAN+rVV10, 76 bound states moved by 0.06 eV on average (5% of the binding), and three were lower by 0.2 to 0.9 eV. 126 reactions' tops moved by 0.15 eV (13% of their mean distance from the gas's level): 12 were lower by 0.2 to 1.3 eV, and 14 higher by 0.2 to 1.0. So the fastest rate at 250 °C moved over a hundredfold on 17 of 75 faces. Both searches share their potentials and their rules for sites, and can miss the same path. These are calculated steps on ideal slabs, and no forecast of whether or where a film grows, even where the methods agree. A rule that we built on such steps called 22 of 50 published cases of selective deposition rightly (44%), where always saying “no selectivity” gets 25."], "members": [{"member": "amorphous Al₂O₃ with 7.2 OH per nm²", "note": "Mo(MeCp)(CO)₂(NO) → Mo(MeCp)(CO)(NO)* + CO. Somewhere on its path other bonds changed too, or an inhibitor was pushed up.", "r²SCAN+rVV10": 0.27, "rev-vdW-DF2": 0.51, "optB88-vdW": 0.1, "HSE06-D3(BJ)": 0.29, "ωB97M-V": -0.07}, {"member": "amorphous SiO₂ with 4.1 OH per nm²", "note": "O–H* + Mo(MeCp)(CO)₂(NO) → O–Mo(CO)₂(NO)* + MeCpH.", "rev-vdW-DF2": 1.17, "optB88-vdW": 0.72, "HSE06-D3(BJ)": 0.94, "ωB97M-V": 1.03}, {"member": "bare W(110)", "note": "Mo(MeCp)(CO)₂(NO) → O* + C₈H₇MoNO₂*. It's taken to have no barrier, which DFT didn't test."}]}]}